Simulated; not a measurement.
{"material": "P-43m Cu₃VS₄(100) on Cmc2₁ Rb₂Se₃(010)", "family": "junctions of semiconductors and insulators", "design": {"substrate": "Rb2Se3", "film": "Cu3VS4", "fit": 1}, "method": "One abrupt interface between two stoichiometric slabs in vacuum, at 0 K, with the film strained to the substrate. Indices are on the axes of each space group's standard setting. Each crystal was relaxed beforehand in r²SCAN+rVV10 in VASP. The learned potential PET-MAD ranked its faces and endings, and with D3 chose the arrangement, and but for magnetic metals and some other magnets set the film's thinning and inner displacements and each slab's far face, which DFT holds as they are. r²SCAN+rVV10 in our DFT code (PAW, 480 eV, dipole correction) relaxed up to 6 Å on each side of the interface, and the same atoms of each slab alone, for up to three pairs of endings. The values are those of the pair with the highest work of separation less the cost of its two cuts, which is the potential's less what the bare slabs gain in DFT. That pair's bare film is then compared, by its shape, with a table, made once beforehand, of the substrates that this library's calculations relaxed for the same cut of its face. Here the most like of them lies clearly above the lowest in a cell that tiles this one, of those with no more paired anions. So the film is also started from that lowest slab, strained to fit, and relaxed and run in the same way as the search's. It ends 0.23 J/m² lower, so the work of separation, the film's bare levels and the dipole are that film's. The field that carries the film's band edges to the interface in the joined cell is still fitted with the search's own film. Band edges are those of the unstrained bulk crystals in HSE06, plus any spin–orbit shift, lined up by the atoms' potentials in each slab's middle, and followed to the interface along any field there. The spin–orbit shifts of Rb₂Se₃ and Cu₃VS₄ are from r²SCAN in VASP.", "check_against_measurements": {"summary": "The valence offsets were compared with published measurements on 103 pairs, whatever face was measured, and the conduction offsets on 40, many of them derived from measured gaps. They were 0.91 and 0.93 eV off (root mean square). Half of the valence offsets were within 0.38 eV, but 19 missed by over 1 eV, and the worst by 3.9 eV. Sorted afterwards, those with a face that is said to be made neutral by a partly filled plane, or with a warning of a field, did no better than predicting no change, and those with a gap of over 6 eV were about 1.2 eV off. The work and the dipole are unchecked. About a fifth of the library was added after this comparison: most of its magnets, ordered alloys and semimetals, every crystal of over 24 atoms, and those with Pr, Nd or a noble gas.", "properties": {"valence offset": {"bar": "missed, with a mean error in a change of 0.92 eV, against a bar of 0.35 and 1.76 for predicting no change", "least_change_taken_as_resolved": "0.95 eV"}, "conduction offset": {"bar": "missed, with a mean error in a change of 0.70 eV, against a bar of 0.35 and 1.42 for predicting no change", "least_change_taken_as_resolved": "0.95 eV"}}}, "warnings": ["Nothing tests how far the two crystals would react in time, or whether this interface could be grown. Other faces, endings or oxygen contents can give very different values."], "caution": "Some of these results are doubtful; see the notes after them.", "substrate": {"formula": "Rb2Se3", "space_group": "Cmc2_1", "lattice_lengths_A": [7.808, 10.818, 7.88], "face": "(010)", "cells_in_the_ending": 1, "outer_planes_before_relaxing": "Rb₂, Se₂ at 0.9 Å, Se at 1.5 Å, Se at 2.3 Å", "on_the_relaxed_bare_face": "each element's outermost atom lies at a depth of 0.0 Å for Rb and 0.7 Å for Se", "hse06_gap_eV": 1.54, "r2scan_rvv10_gap_without_spin_orbit_coupling_eV": 0.94, "spin_orbit_coupling_included": true, "bare_ionisation_energy_eV": 3.6, "bare_electron_affinity_eV": 2.06}, "film": {"formula": "Cu3VS4", "space_group": "P-43m", "lattice_lengths_A": [5.342, 5.342, 5.342], "face": "(100)", "cells_in_the_ending": 2, "outer_planes_before_relaxing": "Cu, S₄ at 1.4 Å, Cu₄V₂ at 2.7 Å", "on_the_relaxed_bare_face": "each element's outermost atom lies at a depth of 0.0 Å for S, 1.1 Å for Cu and 1.2 Å for V", "note": "The lattice lengths are the unstrained crystal's, and the bare levels the strained film's.", "hse06_gap_eV": 2.0, "r2scan_rvv10_gap_without_spin_orbit_coupling_eV": 1.19, "spin_orbit_coupling_included": true, "bare_ionisation_energy_eV": 6.38, "bare_electron_affinity_eV": 4.37}, "fit": "2 cells of Cu₃VS₄(100) on 1 of Rb₂Se₃(010), with [011] along [100], in 61.5 Å² and 130 atoms; the film is strained by +4.3% and +3.4% in the plane and −1.4% along its normal", "values": {"valence_offset_eV": -0.49, "conduction_offset_eV": -0.03, "work_of_separation_J_per_m2": 0.61, "shortest_distance_across_A": 2.28, "interface_dipole_eV": 2.29, "alignment": "between types I and II, as the two conduction edges are nearly level"}, "standard_errors": {}, "definitions": {"valence_offset_eV": "The film's valence edge less the substrate's.", "conduction_offset_eV": "The film's conduction edge less the substrate's.", "work_of_separation_J_per_m2": "The energy to part the interface into two relaxed slabs, with the film still strained.", "shortest_distance_across_A": "The shortest distance between an atom of the substrate and one of the film.", "interface_dipole_eV": "How far joining raises the film's levels against the substrate's, from where a common vacuum level puts them."}, "search": ["the learned potential PET-MAD, with D3's dispersion, relaxed 32 placings, and has a work of separation of 0.86 J/m² for this one, against its own bare slabs", "Rb₂Se₃ ends, before relaxing and in one cell of its face, in Rb₂, Se₂ at 0.9 Å, Se at 1.5 Å, Se at 2.3 Å", "Cu₃VS₄(100) is made neutral by a partly filled outer plane, and ends, before relaxing and in 2 cells of its face, in Cu, S₄ at 1.4 Å, Cu₄V₂ at 2.7 Å"], "other_endings": [], "bonding": "shortest distance across 2.28 Å (Cu–Se, the film's atom first); contacts within 1.17 times their covalent radii and 0.7 Å of both atoms' shortest: Cu–Se 1.6 per nm² at 2.28 Å, S–Rb 4.9 per nm² at 3.23–3.74 Å", "structure": {"cell_A": [[7.808, 0.0, 0.0], [0.0, 7.88, 0.0], [0.0, 0.0, 67.2]], "symbols": "Rb Rb Se Se Se Se Se Se Rb Rb Rb Rb Se Se Se Se Se Se Rb Rb Rb Rb Se Se Se Se Se Se Rb Rb Rb Rb Se Se Se Se Se Se Rb Rb Rb Rb Se Se Se Se Se Se Rb Rb Cu S S S S Cu Cu V Cu Cu V S S S S Cu Cu S S S S Cu Cu V Cu Cu V S S S S Cu Cu S S S S Cu Cu V Cu Cu V S S S S Cu Cu S S S S Cu Cu V Cu Cu V S S S S Cu Cu S S S S Cu Cu V Cu Cu V S S S S Cu", "substrate_atoms": 50, "positions_from_the_learned_potential_A": [[3.9, 7.72, 7.3], [7.8, 2.42, 7.39], [5.92, 5.15, 8.04], [1.89, 5.15, 8.04], [0.0, 6.53, 8.51], [3.9, 2.62, 9.38], [5.79, 1.23, 9.89], [2.01, 1.23, 9.88], [3.9, 6.13, 10.67], [7.8, 3.98, 10.87], [0.0, 0.0, 12.54], [3.9, 2.22, 12.76], [2.03, 5.16, 13.47], [5.77, 5.16, 13.47], [3.9, 6.56, 14.0], [0.0, 2.62, 14.81], [1.87, 1.22, 15.34], [5.94, 1.22, 15.34], [0.0, 6.16, 16.05], [3.9, 3.94, 16.27], [3.9, 0.0, 17.95], [0.0, 2.22, 18.17], [5.94, 5.16, 18.88], [1.87, 5.16, 18.88], [0.0, 6.56, 19.4], [3.9, 2.62, 20.22], [5.77, 1.22, 20.75], [2.03, 1.22, 20.75], [3.9, 6.16, 21.46], [0.0, 3.94, 21.67], [0.0, 0.0, 23.36], [3.9, 2.22, 23.58], [2.03, 5.16, 24.28], [5.77, 5.16, 24.28], [3.9, 6.56, 24.81], [0.0, 2.62, 25.63], [1.87, 1.22, 26.16], [5.94, 1.22, 26.16], [0.0, 6.16, 26.86], [3.9, 3.94, 27.08], [3.93, 7.86, 28.72], [0.03, 2.25, 29.01], [5.91, 5.14, 29.75], [1.91, 5.17, 29.61], [0.02, 6.44, 30.28], [4.06, 2.69, 30.92], [5.74, 1.08, 31.39], [2.07, 1.56, 31.66], [3.56, 6.3, 32.34], [7.15, 3.77, 32.8], [6.7, 5.51, 59.9], [6.71, 3.66, 58.73], [6.71, 7.37, 58.73], [2.8, 7.62, 58.74], [2.8, 3.39, 58.73], [4.72, 3.56, 57.48], [0.89, 3.57, 57.48], [6.71, 5.51, 57.45], [0.89, 7.45, 57.49], [4.72, 7.46, 57.48], [2.8, 1.57, 57.56], [0.72, 5.51, 56.23], [4.89, 5.51, 56.23], [4.62, 1.57, 56.27], [0.98, 1.57, 56.28], [6.7, 5.51, 54.83], [2.8, 1.57, 54.87], [6.71, 3.68, 53.45], [6.7, 7.34, 53.45], [2.8, 7.62, 53.45], [2.8, 3.4, 53.45], [4.75, 3.54, 52.21], [0.85, 3.54, 52.21], [6.71, 5.51, 52.21], [0.85, 7.48, 52.21], [4.75, 7.48, 52.21], [2.8, 1.57, 52.21], [0.73, 5.51, 50.97], [4.88, 5.51, 50.97], [4.63, 1.57, 50.97], [0.98, 1.57, 50.97], [6.71, 5.51, 49.58], [2.8, 1.57, 49.58], [6.71, 3.68, 48.19], [6.7, 7.34, 48.19], [2.8, 7.62, 48.19], [2.8, 3.4, 48.19], [4.75, 3.54, 46.95], [0.85, 3.54, 46.94], [6.71, 5.51, 46.95], [0.85, 7.48, 46.95], [4.75, 7.48, 46.94], [2.8, 1.57, 46.95], [0.73, 5.51, 45.71], [4.88, 5.51, 45.71], [4.63, 1.57, 45.71], [0.98, 1.57, 45.71], [6.71, 5.51, 44.31], [2.8, 1.57, 44.31], [6.71, 3.68, 42.92], [6.7, 7.34, 42.92], [2.8, 7.62, 42.92], [2.8, 3.4, 42.92], [4.75, 3.54, 41.68], [0.85, 3.54, 41.67], [6.71, 5.51, 41.68], [0.85, 7.48, 41.68], [4.75, 7.48, 41.67], [2.8, 1.57, 41.68], [0.73, 5.51, 40.44], [4.88, 5.51, 40.44], [4.63, 1.57, 40.44], [0.98, 1.57, 40.44], [6.7, 5.52, 39.03], [2.81, 1.56, 39.05], [6.69, 3.7, 37.63], [6.66, 7.33, 37.62], [2.82, 7.63, 37.65], [2.83, 3.39, 37.67], [4.74, 3.53, 36.37], [0.87, 3.59, 36.48], [6.72, 5.51, 36.36], [0.85, 7.46, 36.47], [4.73, 7.46, 36.34], [2.77, 1.57, 36.42], [0.78, 5.52, 35.22], [4.92, 5.48, 35.13], [4.52, 1.57, 35.06], [0.85, 1.58, 35.29], [2.58, 1.6, 33.88]], "relaxed_positions_A": [[3.9, 7.72, 7.3], [7.8, 2.42, 7.39], [5.92, 5.15, 8.04], [1.89, 5.15, 8.04], [0.0, 6.53, 8.51], [3.9, 2.62, 9.38], [5.79, 1.23, 9.89], [2.01, 1.23, 9.88], [3.9, 6.13, 10.67], [7.8, 3.98, 10.87], [0.0, 0.0, 12.54], [3.9, 2.22, 12.76], [2.03, 5.16, 13.47], [5.77, 5.16, 13.47], [3.9, 6.56, 14.0], [0.0, 2.62, 14.81], [1.87, 1.22, 15.34], [5.94, 1.22, 15.34], [0.0, 6.16, 16.05], [3.9, 3.94, 16.27], [3.9, 0.0, 17.95], [0.0, 2.22, 18.17], [5.94, 5.16, 18.88], [1.87, 5.16, 18.88], [0.0, 6.56, 19.4], [3.9, 2.62, 20.22], [5.77, 1.22, 20.75], [2.03, 1.22, 20.75], [3.9, 6.16, 21.46], [0.0, 3.94, 21.67], [0.0, 0.0, 23.36], [3.9, 2.22, 23.58], [2.03, 5.16, 24.28], [5.77, 5.16, 24.28], [3.9, 6.56, 24.81], [0.0, 2.62, 25.63], [1.87, 1.22, 26.16], [5.94, 1.22, 26.16], [0.0, 6.16, 26.86], [3.9, 3.94, 27.08], [3.93, 7.88, 28.72], [0.02, 2.24, 28.99], [5.89, 5.15, 29.69], [1.87, 5.17, 29.65], [-0.03, 6.51, 30.22], [4.12, 2.67, 30.97], [5.79, 1.07, 31.45], [2.11, 1.52, 31.65], [3.63, 6.29, 32.3], [7.27, 3.85, 32.66], [6.68, 5.51, 59.89], [6.69, 3.65, 58.73], [6.69, 7.36, 58.72], [2.78, 7.62, 58.73], [2.78, 3.39, 58.73], [4.7, 3.56, 57.48], [0.87, 3.57, 57.48], [6.69, 5.51, 57.44], [0.87, 7.45, 57.48], [4.7, 7.46, 57.48], [2.78, 1.57, 57.55], [0.7, 5.51, 56.22], [4.87, 5.51, 56.23], [4.6, 1.57, 56.27], [0.96, 1.57, 56.27], [6.68, 5.51, 54.83], [2.78, 1.57, 54.87], [6.69, 3.68, 53.45], [6.68, 7.34, 53.45], [2.78, 7.62, 53.45], [2.78, 3.4, 53.45], [4.73, 3.54, 52.21], [0.83, 3.54, 52.2], [6.69, 5.51, 52.21], [0.83, 7.48, 52.21], [4.73, 7.48, 52.2], [2.78, 1.57, 52.21], [0.71, 5.51, 50.97], [4.86, 5.51, 50.97], [4.61, 1.57, 50.97], [0.96, 1.57, 50.97], [6.69, 5.51, 49.57], [2.78, 1.57, 49.57], [6.69, 3.68, 48.18], [6.68, 7.34, 48.18], [2.78, 7.62, 48.18], [2.78, 3.4, 48.18], [4.73, 3.54, 46.94], [0.83, 3.54, 46.94], [6.69, 5.51, 46.94], [0.83, 7.48, 46.94], [4.73, 7.48, 46.94], [2.78, 1.57, 46.94], [0.71, 5.51, 45.7], [4.86, 5.51, 45.7], [4.61, 1.57, 45.7], [0.96, 1.57, 45.7], [6.69, 5.51, 44.31], [2.78, 1.57, 44.31], [6.69, 3.68, 42.92], [6.68, 7.34, 42.91], [2.78, 7.62, 42.92], [2.78, 3.4, 42.91], [4.73, 3.54, 41.67], [0.83, 3.54, 41.67], [6.69, 5.51, 41.67], [0.83, 7.48, 41.67], [4.73, 7.48, 41.67], [2.78, 1.57, 41.67], [0.71, 5.51, 40.44], [4.86, 5.51, 40.44], [4.61, 1.57, 40.44], [0.96, 1.57, 40.44], [6.68, 5.51, 39.03], [2.79, 1.56, 39.06], [6.68, 3.69, 37.64], [6.65, 7.32, 37.63], [2.8, 7.62, 37.67], [2.82, 3.39, 37.68], [4.73, 3.53, 36.38], [0.86, 3.59, 36.48], [6.7, 5.5, 36.37], [0.83, 7.45, 36.48], [4.71, 7.45, 36.35], [2.75, 1.57, 36.44], [0.76, 5.52, 35.22], [4.89, 5.47, 35.15], [4.48, 1.55, 35.06], [0.86, 1.58, 35.28], [2.58, 1.56, 33.88]], "largest_force_eV_per_A": 0.027}, "notes_on_the_results": {"warnings": ["In the slab of Cu₃VS₄, the elements' potentials have shifted from the bulk's by amounts that differ by 0.41 eV, and their mean places its edges.", "Cu₃VS₄'s bare levels, and so the dipole, are those of its partly filled plane, and may be far from a real surface's. So may the line-up, where the crystals hardly bond.", "Alone, the slab of Cu₃VS₄ has rearranged, moving an atom of Cu by 3.8 Å. Its bare levels are that slab's, and the work is measured against it.", "The joined cell is the search's own, and wasn't started again from the lower bare film, so it may not be the lowest. A lower one would have a higher work, and could have another line-up and dipole.", "The comparison with measurements had each search's own bare slabs and joined cell, so it doesn't test a work that is found this way."]}, "run_times": ["structure search with the learned potential PET-MAD and D3 (130 atoms): 314 s on 16 vCPUs (AMD EPYC).", "r²SCAN+rVV10 potentials and edges of a bulk crystal in our DFT code, 2 runs (8 to 10 atoms): 8 to 10 s each on 16 vCPUs (AMD EPYC).", "HSE06 band edges of a bulk crystal in our DFT code, 2 runs (8 to 10 atoms): 13 to 28 s each on 16 vCPUs (AMD EPYC).", "r²SCAN+rVV10 relaxation of a slab in our DFT code, 3 runs (50 to 130 atoms): 39 to 714 s each on 16 vCPUs (AMD EPYC, Intel Xeon).", "r²SCAN+rVV10 single point of a slab in our DFT code, 3 runs (50 to 130 atoms): 76 to 782 s each on 16 vCPUs (AMD EPYC, Intel Xeon).", "r²SCAN+rVV10 relaxation of the film that starts from the table's slab in our DFT code (80 atoms): 196 s on 16 vCPUs (Intel Xeon).", "r²SCAN+rVV10 single point of the film that starts from the table's slab in our DFT code (80 atoms): 198 s on 16 vCPUs (Intel Xeon).", "HSE06 band edges of Rb₂Se₃, at listed points and over the zone, in our DFT code (10 atoms): 23 s on 16 vCPUs (Intel Xeon).", "HSE06 band edges of Cu₃VS₄, at listed points and over the zone, in our DFT code (8 atoms): 15 s on 16 vCPUs (Intel Xeon)."]}